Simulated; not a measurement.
{"formula": "La3CuSe6", "space_group": "P2_1/m", "property": "band gap", "method": {"name": "HSE06, without phonons or spin–orbit coupling, but for the values that name the coupling", "program": "dft", "known_error": "In our tests on 80 compounds of Cu or Ag, HSE06 missed the measured gap by 0.35 eV on average, and was usually too narrow."}, "notes": ["Coordinates of k are in the reciprocal axes of the conventional cell."], "structure": {"cell": {"a": 7.259, "b": 17.357, "c": 8.192, "beta": 90.83}, "sites": [["La", "2e", 0.2292, 0.25, 0.0494], ["La", "2e", 0.7648, 0.25, 0.5574], ["La", "4f", 0.2535, 0.086, 0.4385], ["La", "4f", 0.2817, 0.5901, 0.0536], ["Cu", "4f", 0.0989, 0.0274, 0.7998], ["Se", "2e", 0.1148, 0.25, 0.3908], ["Se", "2e", 0.861, 0.25, 0.9065], ["Se", "4f", 0.1109, 0.0797, 0.0854], ["Se", "4f", 0.1134, 0.5818, 0.3927], ["Se", "4f", 0.4166, -0.0003, 0.7445], ["Se", "4f", 0.4136, 0.179, 0.7403], ["Se", "4f", 0.4308, 0.6784, 0.7486]], "relaxed_in": "r²SCAN+rVV10", "starting_structure": "a guess, made by putting other elements into another crystal's structure, and relaxing or resizing it with learned potentials"}, "values": {"band_gap_eV": 1.75, "gap_type": "indirect, but nearly direct", "valence_top_at": "zone-boundary point k = (0.5, 0, 0)", "conduction_bottom_at": "Γ", "least_direct_gap_eV": 1.78, "least_direct_gap_at": "Γ", "band_gap_with_spin_orbit_eV": 1.74}, "ground_state": {"method": "r²SCAN+rVV10", "program": "dft", "energy_above_hull_meV_per_atom": 9, "band_gap_eV": 1.13, "magnetic_order": "none"}, "notes_on_the_results": {"notes": ["The gap with spin–orbit coupling is HSE06's, less the 0.01 eV that the coupling takes from the gap in r²SCAN on this structure.", "The remaining notes are on the crystal's structure and ground state.", "An estimate puts this formula's other structure higher. It rests on a stored DFT result in the DFT code's r²SCAN+D4, shifted by a fit to the scale of the DFT code's r²SCAN+rVV10. Only the shift depends on a structure that a learned potential relaxed."]}, "run_times": {"this_property": ["HSE06 single point with band energies (40 atoms, 6 k-points, bands at 8 k-points): 77 s on 32 vCPUs (Intel Xeon).", "r²SCAN single point, 2 runs (40 atoms): 9 s (12 k-points) and 30 s (48 k-points) on 16 vCPUs (AMD EPYC).", "r²SCAN single point with band energies, 3 runs (40 atoms, 12 k-points): from 24 s (bands at 10 k-points) to 86 s (bands at 43 k-points) on 16 vCPUs (Intel Xeon), summing to 3.1 min.", "r²SCAN+SOC single point with band energies (40 atoms, 12 k-points, with a search for the band edges over many further k-points): 1.9 min on 16 vCPUs (Intel Xeon).", "Together these used 2.2 vCPU-hours.", "Of these, the runs added for a study of the band edges with spin–orbit coupling (methods run: r²SCAN, r²SCAN+SOC) used 90 vCPU-minutes.", "A calculation may also rest on runs that weren't added for it."]}}